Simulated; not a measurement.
{"title": "Diffusion of B through Al, as an interstitial", "series": ["B in elemental metals, between the sites", "Light impurities in Al, between the sites"], "method": "Plane-wave PAW DFT in VASP 6.6.1, in a neutral periodic cell of the ideal crystal, of fixed size, with no spin–orbit coupling. The supercells have no spin, though PBEsol tested the guest's main structures for a moment. The learned potentials PET-MAD-S 1.6 and PET-OMat-S 1.0 proposed structures and shaped the optimiser's steps, and give none of the values. r²SCAN relaxed them with quicker settings: a coarse 2×2×2 k-mesh, a smearing of 0.2 eV, a cutoff of 400 eV, and softer PAW datasets, some with fewer semicore shells. Those also gave the guest's force constants, by central differences with the host held still. Its final energies are single points at 500 eV, with the recommended or harder datasets, on a 5×5×5 mesh in the coarse mesh's density (Harris's energy), extrapolated from a smearing of 0.1 eV to none. For those each structure was given any symmetry that it had within 0.1 Å, and stretched to those datasets' lattice, which was relaxed at 800 eV. r²SCAN+rVV10, PBEsol and RPBE gave single points at those structures on the coarse mesh, stretched to each one's own lattice (for r²SCAN+rVV10 only to first order, by the pressure), and take r²SCAN's correction for the mesh and its force constants. Each relaxed its own gases and elements.", "search": "Between them the potentials found 3 forms and tried 19 paths. r²SCAN's runs on those that could matter numbered 2 for single points, 1 for relaxations and 1 for searches for saddles. Each new saddle that converged was followed down to its ends. Twenty random cases were searched again, harder and from another seed but with the same potentials. They gave no path that was over 0.02 eV (1%) lower. The guest may push out a host atom that stays near, but the crystal has no other defect. In a real film, grain boundaries are often much faster than the lattice.", "definitions": "A migration barrier is the highest saddle of the lowest path found on which the guest can travel without end in those directions, over its lowest form. Directions are on the conventional cell's three axes. The diffusivity is a lone interstitial's, from harmonic transition-state theory for each hop found, summed over the crystal's network of them. It counts only the guest's own vibrations, and leaves out the host's, tunnelling, recrossing, expansion, melting and changes of phase. The theory fails where a barrier is under a few kT, and an error of 0.1 eV is 0.75 decades at 400 °C. The activation energy and D₀ are those of the tangent to ln D against 1/kT. The permeability is the interstitials' steady flux times a film's thickness, with 1 bar of each named gas on one side and no guest on the other. It assumes a dilute solution, surfaces in equilibrium with the gases, and that no compound of the guest forms, so under a reactive gas it's only a coefficient, to be scaled down to the guest's real activity. A relaxation volume is the defect's swelling of the crystal at a fixed shape: the rise in the cell's pressure times its volume, over the bulk modulus for an even scaling of the perfect crystal. A free crystal's can differ much where the crystal is anisotropic or its atoms shift under pressure, and a small one even in sign. The strain energy is roughly what the even swelling would release, and hasn't been taken off.", "known_errors": "The main method was set against measurements of B, C, N or O in metals, few of which are the metals of chips: 17 activation energies were off by 11% on average (0.16 eV, at worst 0.59, and 8 too high), and their changes between hosts by 43%, with the right sign in 26 of the 27 large ones; 14 diffusivities were off by 1.3 decades on average (at worst 2.8, and 2 too high). That missed our marks for the diffusivities. Any other quantity here is unchecked. In tests, a still finer mesh moved barriers by up to 0.04 eV (3%) in eight cases, harder datasets at 600 eV by up to 0.01 eV (1%) in six, and a self-consistent density by as much in five. The fine mesh's own correction can be 0.2 eV (about 10%), so the path that the coarse one chose may not be quite the lowest. The cell's size wasn't tested. Relaxation volumes come from the coarse mesh, and were up to 12% off for five interstitials, and probably about 20% for copper's vacancy, though one doubtful test gave 50%. A hop that seemed to lie well under the highest had only one single point, which can miss its top.", "host": {"name": "Al", "structure": "face-centred cubic", "space_group": "Fm-3m (225)", "r²SCAN lattice constants, Å": [3.986, 3.986, 3.986], "r²SCAN bulk modulus, under a uniform stretch with no relaxation, GPa": 94, "supercell": "108 sites, about 12 Å or more from their images"}, "traps": "In r²SCAN, a vacancy binds this guest by 0.19 eV. Such traps lower the effective diffusivity, but not the steady permeation by interstitials.", "values": {"migration barrier in all three dimensions, eV": {"static": {"r²SCAN": 1.05, "r²SCAN+rVV10": 1.06, "PBEsol": 0.89, "RPBE": 0.83}, "with zero-point energies": {"r²SCAN": 1.02, "r²SCAN+rVV10": 1.03, "PBEsol": 0.86, "RPBE": 0.8}}, "agreement": "r²SCAN, r²SCAN+rVV10, PBEsol and RPBE put the lowest static barrier from 0.83 to 1.06 eV, a spread of 22% of r²SCAN's value.", "diffusivity": {"log₁₀ D, with D in m²/s": {"100 °C": {"r²SCAN": -19.7, "r²SCAN+rVV10": -19.8, "PBEsol": -17.5, "RPBE": -16.7}, "400 °C": {"r²SCAN": -13.4, "r²SCAN+rVV10": -13.5, "PBEsol": -12.2, "RPBE": -11.7}, "800 °C": {"r²SCAN": -10.5, "r²SCAN+rVV10": -10.5, "PBEsol": -9.7, "RPBE": -9.4}}, "activation energy at 400 °C, eV": {"r²SCAN": 1.05, "r²SCAN+rVV10": 1.06, "PBEsol": 0.88, "RPBE": 0.83}, "log₁₀ D₀ at 400 °C, with D₀ in m²/s": {"r²SCAN": -5.6, "r²SCAN+rVV10": -5.6, "PBEsol": -5.6, "RPBE": -5.6}}, "log₁₀ of the permeability, in atoms m⁻¹ s⁻¹": {"under B₂H₆ and H₂": {"100 °C": {"r²SCAN": -5.5, "r²SCAN+rVV10": -4.4, "PBEsol": -2.0, "RPBE": -1.9}, "400 °C": {"r²SCAN": 9.6, "r²SCAN+rVV10": 10.2, "PBEsol": 11.5, "RPBE": 11.6}, "800 °C": {"r²SCAN": 16.8, "r²SCAN+rVV10": 17.1, "PBEsol": 17.9, "RPBE": 18.0}}}}, "the lowest form, in r²SCAN": {"form": "The guest lies 1.99 Å from the nearest site, which is one of Al.", "guest's nearest atoms' distances, Å": {"Al": [2.12, 2.12, 2.12, 2.12, 2.12, 2.12]}, "guest's Bader charge, e": -3.57, "guest's Bader volume, Å³": 22.1, "quanta of the guest's vibrations, meV": [70, 70, 70], "relaxation volume, Å³": 7.6, "strain energy of the fixed cell, eV": 0.01, "atoms around the guest (x y z from it, Å)": "Al 0.00 -2.12 0.00; Al -2.12 0.00 0.00; Al 0.00 0.00 -2.12; Al 0.00 0.00 2.12; Al 2.12 0.00 0.00; Al 0.00 2.12 0.00; Al -2.02 -2.02 -2.02; Al -2.02 -2.02 2.02"}, "the highest saddle for travel in all three dimensions, in r²SCAN": {"on a hop in which": "the guest moves 2.82 Å", "form": "The guest lies 1.41 Å from the nearest site, which is one of Al.", "guest's nearest atoms' distances, Å": {"Al": [1.97, 1.97, 2.3, 2.3, 2.3, 2.3]}, "guest's Bader charge, e": -3.12, "guest's Bader volume, Å³": 20.5, "quanta of the guest's vibrations across the path, meV": [43, 105], "relaxation volume, Å³": 12.3, "strain energy of the fixed cell, eV": 0.03, "atoms around the guest (x y z from it, Å)": "Al 1.40 -1.40 0.00; Al -1.40 1.40 0.00; Al -0.97 -0.97 -1.86; Al -0.97 -0.97 1.86; Al 0.97 0.97 -1.86; Al 0.97 0.97 1.86; Al -3.03 -0.96 0.00; Al 3.03 0.96 0.00; Al 0.96 3.03 0.00; Al -0.96 -3.03 0.00"}, "path": {"about": "These hops can be repeated without end, with any steps between forms that differ by under 0.35 Å, which are taken to have no barrier and aren't listed. Energies here are r²SCAN's with the quicker settings, which can be 0.1 eV or more off, over form A, which is the lowest. A form with no energy wasn't fully relaxed in DFT, and its shape may be a learned potential's.", "forms": {"A": {"energy, eV": 0.0, "form": "The guest lies 1.99 Å from the nearest site, which is one of Al.", "guest's nearest atoms' distances, Å": {"Al": [2.12, 2.12, 2.12, 2.12, 2.12, 2.12]}}}, "hops": [{"from": "A", "to": "A", "in which": "the guest moves 2.82 Å", "top, eV": 1.06}]}, "run_times": ["a perfect crystal, relaxed in r²SCAN in VASP, 4 runs (1 to 12 atoms): 31 to 417 s each on 32 vCPUs (AMD EPYC, Intel Xeon).", "a perfect crystal, relaxed in PBEsol in VASP, 3 runs (1 to 12 atoms): 27 to 209 s each on 32 vCPUs (AMD EPYC, Intel Xeon).", "a perfect crystal, relaxed in RPBE in VASP, 3 runs (1 to 12 atoms): 27 to 324 s each on 32 vCPUs (AMD EPYC).", "a perfect crystal, relaxed in r²SCAN+rVV10 in VASP, 3 runs (1 to 12 atoms): 52 to 400 s each on 32 vCPUs (AMD EPYC, Intel Xeon).", "a reference gas, relaxed in r²SCAN in VASP, with its vibrations, 2 runs (2 to 8 atoms): 197 to 926 s each on 16 vCPUs (AMD EPYC).", "a reference gas, relaxed in PBEsol in VASP, with its vibrations, 2 runs (2 to 8 atoms): 195 to 347 s each on 16 vCPUs (AMD EPYC).", "a reference gas, relaxed in RPBE in VASP, with its vibrations, 2 runs (2 to 8 atoms): 90 to 338 s each on 16 vCPUs (AMD EPYC).", "a reference gas, relaxed in r²SCAN+rVV10 in VASP, with its vibrations, 2 runs (2 to 8 atoms): 550 to 2,376 s each on 16 vCPUs (AMD EPYC).", "single points in r²SCAN and r²SCAN+rVV10 in VASP, with Bader charges by critic2, and r²SCAN's levels on the fine mesh, 3 runs (108 to 109 atoms): 731 to 1,128 s each on 32 vCPUs (AMD EPYC, Intel Xeon).", "a PBEsol single point in VASP, on the coarse mesh, 3 runs (108 to 109 atoms): 194 to 305 s each on 16 vCPUs (AMD EPYC).", "a RPBE single point in VASP, on the coarse mesh, 3 runs (108 to 109 atoms): 182 to 296 s each on 16 vCPUs (AMD EPYC, Intel Xeon).", "a search for forms and paths with the learned potential PET-MAD-S 1.6, which only proposes structures (109 atoms): 453 s on 8 vCPUs (AMD EPYC).", "a search for forms and paths with the learned potential PET-OMat-S 1.0, which only proposes structures (109 atoms): 307 s on 8 vCPUs (AMD EPYC).", "the choice of the next runs, with any further paths from the learned potential PET-MAD-S 1.6, 3 runs: 2 s each on 4 vCPUs (Intel Xeon).", "a r²SCAN single point in VASP, to screen a proposed structure, 2 runs (109 atoms): 166 to 177 s each on 16 vCPUs (AMD EPYC, Intel Xeon).", "a r²SCAN relaxation in VASP, with the guest's force constants (109 atoms): 602 s on 32 vCPUs (AMD EPYC).", "a r²SCAN search for a saddle in VASP, with the guest's force constants and a descent to its ends (109 atoms): 1,027 s on 32 vCPUs (AMD EPYC).", "PBEsol single points in VASP, with and without spin, 2 runs (109 atoms): 404 to 431 s each on 16 vCPUs (AMD EPYC, Intel Xeon)."]}